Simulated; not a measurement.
{"material": "P6₃/mmc Ti(10-10) on P6₃/mmc BaNiO₃(10-10)", "family": "metals on semiconductors and insulators", "design": {"substrate": "BaNiO3", "film": "Ti", "fit": 1}, "method": "One abrupt interface between two stoichiometric slabs in vacuum, at 0 K, with the film strained to the substrate. Indices are on the axes of each space group's standard setting. Each crystal was relaxed beforehand in r²SCAN+rVV10 in VASP. The learned potential PET-MAD ranked its faces and endings, and with D3 chose the arrangement, and but for magnetic metals and some other magnets set the film's thinning and inner displacements and each slab's far face, which DFT holds as they are. r²SCAN+rVV10 in our DFT code (PAW, 480 eV, dipole correction) relaxed up to 6 Å on each side of the interface, and the same atoms of each slab alone, for up to three pairs of endings. The values are those of the pair with the highest work of separation less the cost of its two cuts, which is the potential's less what the bare slabs gain in DFT. Band edges are those of the unstrained bulk crystals in HSE06, plus any spin–orbit shift from r²SCAN in VASP, lined up by the atoms' potentials in each slab's middle, and followed to the interface along any field there.", "check_against_measurements": {"summary": "The barriers were compared with published measurements on 249 pairs, whatever face was measured and with a pair's two barriers related by its measured gap, and were 0.45 eV off for electrons and 0.53 for holes (root mean square), with the largest misses on wide gaps. Their differences between two substrates under one metal beat predicting none, though for electrons only narrowly without the gaps of over 5 eV, but those between two metals on one substrate didn't: they were 0.44 eV off against 0.38, though 70% of those measured at 0.2 eV or more had the right sign. The works were compared with those of 62 pairs, mostly from liquid drops on ceramics or glass and then raised by 28% (the median by which the solid metals' calculated surface energies exceed their liquids' measured surface tensions), and were 0.76 J/m² too high on average, most of all on nitrides, SiC and diamond, and their differences were worse than predicting none (1.04 against 0.54 J/m²). The dipole is unchecked. Where two metals' barriers were calculated to differ by 0.65 eV or more, the measured difference was typically a third of that, so a ranking of metals is the calculation's, and may not hold in real contacts. The 25 electron barriers that were calculated at 0.6 eV or less, with 1.5 eV or more for holes, were 0.5 eV too low on average. About a fifth of the library was added after this comparison: most of its magnets, ordered alloys and semimetals, every crystal of over 24 atoms, and those with Pr, Nd or a noble gas. Eleven electron barriers with those metals, seven of them Cr's, were then 0.77 eV off, or 0.43 without Cr on BN, which was 2.2 eV too low. Three more were stopped unfinished.", "properties": {"electron barrier": {"bar": "missed, with an error in a change of substrate of 0.63 eV, against a bar of 0.40 and 1.31 for predicting no change", "least_change_taken_as_resolved": "0.65 eV"}, "hole barrier": {"bar": "missed, with an error in a change of substrate of 0.80 eV, against a bar of 0.40 and 1.71 for predicting no change", "least_change_taken_as_resolved": "0.8 eV"}}, "failed": {"a barrier's change between two metals on one substrate": "an error of 0.44 eV, against a bar of 0.40 and 0.38 for predicting no change", "work of separation": "an error in a change of 1.04 J/m², against a bar of 0.45 and 0.54 for predicting no change"}}, "known_limit": "Against measurements of liquid metals on crystals with a gap, this method's works of separation did worse than predicting no change. They are those of ideal, clean faces, and can be many times the measured ones, above all on diamond, SiC and nitrides.", "warnings": ["Nothing tests how far the two crystals would react in time, or whether this interface could be grown. Other faces, endings or oxygen contents can give very different values."], "caution": "Some of these results are doubtful; see the notes after them.", "substrate": {"formula": "BaNiO3", "space_group": "P6_3/mmc", "lattice_lengths_A": [5.616, 5.616, 4.764], "face": "(10-10)", "cells_in_the_ending": 1, "outer_planes_before_relaxing": "BaO, O₂ at 0.9 Å, Ni₂ at 1.6 Å, O₂ at 2.3 Å", "on_the_relaxed_bare_face": "each element's outermost atom lies at a depth of 0.0 Å for O, 0.0 Å for Ba and 1.4 Å for Ni", "hse06_gap_eV": 3.2, "r2scan_rvv10_gap_without_spin_orbit_coupling_eV": 1.62, "spin_orbit_coupling_included": true, "bare_ionisation_energy_eV": 5.3, "bare_electron_affinity_eV": 2.1}, "film": {"formula": "Ti", "space_group": "P6_3/mmc", "lattice_lengths_A": [2.93, 2.93, 4.638], "face": "(10-10)", "cells_in_the_ending": 1, "outer_planes_before_relaxing": "Ti, Ti at 0.8 Å, Ti at 2.5 Å", "note": "The lattice lengths are the unstrained crystal's, and the bare levels the strained film's.", "bare_work_function_eV": 3.95}, "fit": "2 cells of Ti(10-10) on 1 of BaNiO₃(10-10), with [0001] along [0001], in 26.7 Å² and 70 atoms; the film is strained by +2.7% and −4.2% in the plane and +1.5% along its normal", "values": {"electron_barrier_eV": 0.33, "hole_barrier_eV": 2.87, "work_of_separation_J_per_m2": 7.5, "shortest_distance_across_A": 1.84, "interface_dipole_eV": 1.52}, "standard_errors": {"electron_barrier_eV": 0.2, "hole_barrier_eV": 0.2, "interface_dipole_eV": 0.2}, "definitions": {"electron_barrier_eV": "The substrate's conduction edge less the Fermi level.", "hole_barrier_eV": "The Fermi level less the substrate's valence edge.", "work_of_separation_J_per_m2": "The energy to part the interface into two relaxed slabs, with the film still strained.", "shortest_distance_across_A": "The shortest distance between an atom of the substrate and one of the film.", "interface_dipole_eV": "How far joining raises the film's levels against the substrate's, from where a common vacuum level puts them.", "standard_errors": "Rough allowances for tied endings, a field in a slab, charge in r²SCAN's bands or a semimetal's gap on the k-mesh. They aren't statistical, and leave out the method's own error."}, "search": ["the learned potential PET-MAD, with D3's dispersion, relaxed 32 placings, and has a work of separation of 5.82 J/m² for this one", "BaNiO₃ ends, before relaxing and in one cell of its face, in BaO, O₂ at 0.9 Å, Ni₂ at 1.6 Å, O₂ at 2.3 Å", "Ti ends, before relaxing and in one cell of its face, in Ti, Ti at 0.8 Å, Ti at 2.5 Å"], "other_endings": [], "bonding": "shortest distance across 1.84 Å (Ti–O, the film's atom first); contacts within 1.17 times their covalent radii and 0.7 Å of both atoms' shortest: Ti–O 33.6 per nm² at 1.84–1.98 Å", "structure": {"cell_A": [[4.764, 0.0, 0.0], [0.0, 5.616, 0.0], [0.0, 0.0, 50.4]], "symbols": "Ba O O O Ni Ni O O O Ba Ba O O O Ni Ni O O O Ba Ba O O O Ni Ni O O O Ba Ba O O O Ni Ni O O O Ba Ba O O O Ni Ni O O O Ba Ti Ti Ti Ti Ti Ti Ti Ti Ti Ti Ti Ti Ti Ti Ti Ti Ti Ti Ti Ti", "substrate_atoms": 50, "positions_from_the_learned_potential_A": [[3.57, 2.81, 7.34], [3.57, 0.0, 7.33], [1.19, 4.34, 8.06], [1.19, 1.27, 8.06], [2.38, 0.0, 8.74], [0.01, 0.0, 8.74], [3.58, 1.26, 9.47], [3.58, 4.36, 9.47], [1.2, 0.0, 10.21], [1.19, 2.81, 10.45], [3.57, 5.62, 12.05], [3.57, 2.81, 12.22], [1.19, 1.56, 12.95], [1.19, 4.06, 12.95], [2.38, 2.81, 13.67], [0.0, 2.81, 13.67], [3.57, 4.06, 14.39], [3.57, 1.56, 14.39], [1.19, 2.81, 15.11], [1.19, 0.0, 15.29], [3.57, 2.81, 16.91], [3.57, 5.62, 17.09], [1.19, 4.37, 17.81], [1.19, 1.25, 17.81], [2.38, 5.62, 18.53], [0.0, 5.62, 18.53], [3.57, 1.25, 19.25], [3.57, 4.37, 19.25], [1.19, 5.62, 19.97], [1.19, 2.81, 20.15], [3.57, 5.62, 21.77], [3.57, 2.81, 21.95], [1.19, 1.56, 22.67], [1.19, 4.06, 22.67], [2.38, 2.81, 23.39], [0.0, 2.81, 23.39], [3.57, 4.06, 24.11], [3.57, 1.56, 24.11], [1.19, 2.81, 24.84], [1.19, 0.0, 24.95], [3.58, 2.82, 26.48], [3.67, 0.18, 26.93], [1.29, 4.02, 27.79], [1.3, 1.03, 27.57], [2.45, 5.46, 28.26], [0.12, 5.47, 28.26], [3.47, 1.65, 30.82], [3.68, 4.51, 29.49], [0.91, 0.07, 31.62], [1.15, 2.55, 29.7], [1.14, 1.57, 43.07], [3.53, 0.16, 42.15], [1.15, 0.17, 40.66], [3.52, 4.38, 39.7], [1.15, 1.58, 38.09], [3.53, 0.16, 37.14], [1.14, 0.13, 35.51], [3.56, 4.5, 34.44], [1.11, 1.35, 33.13], [3.8, 5.42, 31.13], [1.14, 4.38, 43.07], [3.53, 2.96, 42.15], [1.15, 2.98, 40.66], [3.52, 1.57, 39.7], [1.15, 4.38, 38.09], [3.53, 2.97, 37.14], [1.14, 2.98, 35.5], [3.5, 1.58, 34.68], [1.18, 4.26, 32.93], [3.52, 2.74, 32.31]], "relaxed_positions_A": [[3.57, 2.81, 7.34], [3.57, 0.0, 7.33], [1.19, 4.34, 8.06], [1.19, 1.27, 8.06], [2.38, 0.0, 8.74], [0.01, 0.0, 8.74], [3.58, 1.26, 9.47], [3.58, 4.36, 9.47], [1.2, 0.0, 10.21], [1.19, 2.81, 10.45], [3.57, 5.62, 12.05], [3.57, 2.81, 12.22], [1.19, 1.56, 12.95], [1.19, 4.06, 12.95], [2.38, 2.81, 13.67], [0.0, 2.81, 13.67], [3.57, 4.06, 14.39], [3.57, 1.56, 14.39], [1.19, 2.81, 15.11], [1.19, 0.0, 15.29], [3.57, 2.81, 16.91], [3.57, 5.62, 17.09], [1.19, 4.37, 17.81], [1.19, 1.25, 17.81], [2.38, 5.62, 18.53], [0.0, 5.62, 18.53], [3.57, 1.25, 19.25], [3.57, 4.37, 19.25], [1.19, 5.62, 19.97], [1.19, 2.81, 20.15], [3.57, 5.62, 21.77], [3.57, 2.81, 21.95], [1.19, 1.56, 22.67], [1.19, 4.06, 22.67], [2.38, 2.81, 23.39], [0.0, 2.81, 23.39], [3.57, 4.06, 24.11], [3.57, 1.56, 24.11], [1.19, 2.81, 24.84], [1.12, -0.01, 24.95], [3.53, 2.94, 26.47], [3.02, 0.07, 26.88], [0.65, 4.44, 27.6], [0.6, 0.48, 29.65], [1.86, 5.83, 28.22], [-0.61, 5.78, 28.25], [3.01, 1.26, 31.52], [4.01, 3.74, 30.85], [1.33, -0.62, 31.97], [1.63, 3.06, 29.72], [1.56, 1.03, 43.34], [3.95, -0.39, 42.43], [1.57, -0.37, 40.93], [3.94, 3.83, 39.97], [1.57, 1.03, 38.37], [3.95, -0.38, 37.41], [1.58, -0.37, 35.78], [3.92, 3.86, 34.94], [1.65, 1.04, 32.94], [4.4, 5.58, 31.13], [1.56, 3.83, 43.34], [3.95, 2.42, 42.43], [1.57, 2.43, 40.93], [3.94, 1.03, 39.97], [1.57, 3.84, 38.37], [3.95, 2.43, 37.41], [1.56, 2.45, 35.82], [4.1, 1.04, 34.84], [1.46, 3.85, 33.46], [4.07, 2.61, 32.33]], "largest_force_eV_per_A": 0.026}, "notes_on_the_results": {"warnings": ["The Fermi level has reached r²SCAN's own conduction band, whose carriers hold it back, so the barriers are less sure. The edges are read just behind the relaxed atoms.", "The joined cell has rearranged, moving an atom of O in BaNiO₃ by 2.6 Å and an atom of Ti in Ti by 1.3 Å, and another search could end elsewhere.", "The crystals have begun to react or mix, and the values include that. These atoms have lost at least half of their shortest bonds to their own crystal, and are bonded to the other: 1 Ni of BaNiO₃ (from O to Ti) and 3 O of BaNiO₃ (from Ni to Ti)."]}, "run_times": ["structure search with the learned potential PET-MAD and D3 (70 atoms): 134 s on 16 vCPUs (Intel Xeon).", "r²SCAN+rVV10 potentials and edges of a bulk crystal in our DFT code (10 atoms): 5 s on 16 vCPUs (AMD EPYC).", "HSE06 band edges of a bulk crystal in our DFT code (10 atoms): 9 s on 16 vCPUs (AMD EPYC).", "r²SCAN+rVV10 relaxation of a slab in our DFT code, 4 runs (20 to 70 atoms): 44 to 2,503 s each on 16 vCPUs (AMD EPYC, Intel Xeon).", "r²SCAN+rVV10 single point of a slab in our DFT code, 3 runs (20 to 70 atoms): 30 to 321 s each on 16 vCPUs (AMD EPYC, Intel Xeon)."]}